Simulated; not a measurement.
{"material": "P4₂/mnm RuO₂(101) on P6₃/mmc MoSe₂(0001)", "family": "metals on semiconductors and insulators", "design": {"substrate": "MoSe2", "film": "RuO2", "fit": 1}, "method": "One abrupt interface between two stoichiometric slabs in vacuum, at 0 K, with the film strained to the substrate. Indices are on the axes of each space group's standard setting. Each crystal was relaxed beforehand in r²SCAN+rVV10 in VASP. The learned potential PET-MAD ranked its faces and endings, and with D3 chose the arrangement, and but for magnetic metals and some other magnets set the film's thinning and inner displacements and each slab's far face, which DFT holds as they are. r²SCAN+rVV10 in our DFT code (PAW, 480 eV, dipole correction) relaxed up to 6 Å on each side of the interface, and the same atoms of each slab alone, for up to three pairs of endings. The values are those of the pair with the highest work of separation less the cost of its two cuts, which is the potential's less what the bare slabs gain in DFT. Band edges are those of the unstrained bulk crystals in HSE06, plus any spin–orbit shift from r²SCAN in VASP, lined up by the atoms' potentials in each slab's middle, and followed to the interface along any field there.", "check_against_measurements": {"summary": "The barriers were compared with published measurements on 249 pairs, whatever face was measured and with a pair's two barriers related by its measured gap, and were 0.45 eV off for electrons and 0.53 for holes (root mean square), with the largest misses on wide gaps. Their differences between two substrates under one metal beat predicting none, though for electrons only narrowly without the gaps of over 5 eV, but those between two metals on one substrate didn't: they were 0.44 eV off against 0.38, though 70% of those measured at 0.2 eV or more had the right sign. The works were compared with those of 62 pairs, mostly from liquid drops on ceramics or glass and then raised by 28% (the median by which the solid metals' calculated surface energies exceed their liquids' measured surface tensions), and were 0.76 J/m² too high on average, most of all on nitrides, SiC and diamond, and their differences were worse than predicting none (1.04 against 0.54 J/m²). The dipole is unchecked. Where two metals' barriers were calculated to differ by 0.65 eV or more, the measured difference was typically a third of that, so a ranking of metals is the calculation's, and may not hold in real contacts. The 25 electron barriers that were calculated at 0.6 eV or less, with 1.5 eV or more for holes, were 0.5 eV too low on average. About a fifth of the library was added after this comparison: most of its magnets, ordered alloys and semimetals, every crystal of over 24 atoms, and those with Pr, Nd or a noble gas. Eleven electron barriers with those metals, seven of them Cr's, were then 0.77 eV off, or 0.43 without Cr on BN, which was 2.2 eV too low. Three more were stopped unfinished.", "properties": {"electron barrier": {"bar": "missed, with an error in a change of substrate of 0.63 eV, against a bar of 0.40 and 1.31 for predicting no change", "least_change_taken_as_resolved": "0.65 eV"}, "hole barrier": {"bar": "missed, with an error in a change of substrate of 0.80 eV, against a bar of 0.40 and 1.71 for predicting no change", "least_change_taken_as_resolved": "0.8 eV"}}, "failed": {"a barrier's change between two metals on one substrate": "an error of 0.44 eV, against a bar of 0.40 and 0.38 for predicting no change", "work of separation": "an error in a change of 1.04 J/m², against a bar of 0.45 and 0.54 for predicting no change"}}, "known_limit": "Against measurements of liquid metals on crystals with a gap, this method's works of separation did worse than predicting no change. They are those of ideal, clean faces, and can be many times the measured ones, above all on diamond, SiC and nitrides.", "warnings": ["Nothing tests how far the two crystals would react in time, or whether this interface could be grown. Other faces, endings or oxygen contents can give very different values."], "substrate": {"formula": "MoSe2", "space_group": "P6_3/mmc", "lattice_lengths_A": [3.31, 3.31, 13.126], "face": "(0001)", "cells_in_the_ending": 1, "outer_planes_before_relaxing": "Se, Mo at 1.7 Å", "on_the_relaxed_bare_face": "each element's outermost atom lies at a depth of 0.0 Å for Se and 1.7 Å for Mo", "hse06_gap_eV": 1.4, "r2scan_rvv10_gap_without_spin_orbit_coupling_eV": 1.0, "spin_orbit_coupling_included": true, "bare_ionisation_energy_eV": 5.4, "bare_electron_affinity_eV": 4.0}, "film": {"formula": "RuO2", "space_group": "P4_2/mnm", "lattice_lengths_A": [4.469, 4.469, 3.11], "face": "(101)", "cells_in_the_ending": 1, "outer_planes_before_relaxing": "O₂, Ru₂ at 0.8 Å, O₂ at 1.6 Å, O₂ at 2.6 Å", "on_the_relaxed_bare_face": "each element's outermost atom lies at a depth of 0.0 Å for O and 0.8 Å for Ru", "note": "The lattice lengths are the unstrained crystal's, and the bare levels the strained film's.", "bare_work_function_eV": 5.39}, "fit": "4 cells of RuO₂(101) on 10 of MoSe₂(0001), with [010] along [5-4-10], in 94.9 Å² and 240 atoms; the film is strained by +1.8% and −4.2% in the plane and +1.4% along its normal", "values": {"electron_barrier_eV": 1.14, "hole_barrier_eV": 0.26, "work_of_separation_J_per_m2": 0.37, "shortest_distance_across_A": 2.88, "interface_dipole_eV": 0.26}, "standard_errors": {}, "definitions": {"electron_barrier_eV": "The substrate's conduction edge less the Fermi level.", "hole_barrier_eV": "The Fermi level less the substrate's valence edge.", "work_of_separation_J_per_m2": "The energy to part the interface into two relaxed slabs, with the film still strained.", "shortest_distance_across_A": "The shortest distance between an atom of the substrate and one of the film.", "interface_dipole_eV": "How far joining raises the film's levels against the substrate's, from where a common vacuum level puts them."}, "search": ["the learned potential PET-MAD, with D3's dispersion, relaxed 32 placings, and has a work of separation of 0.44 J/m² for this one", "MoSe₂ ends, before relaxing and in one cell of its face, in Se, Mo at 1.7 Å", "RuO₂ ends, before relaxing and in one cell of its face, in O₂, Ru₂ at 0.8 Å, O₂ at 1.6 Å, O₂ at 2.6 Å"], "other_endings": [], "bonding": "shortest distance across 2.88 Å (O–Se, the film's atom first); contacts within 1.17 times their covalent radii and 0.7 Å of both atoms' shortest: none", "structure": {"cell_A": [[-1.655, 8.6, 0.0], [-9.93, -5.733, 0.0], [0.0, 0.0, 51.2]], "symbols": "Se Mo Se Se Mo Se Se Mo Se Se Mo Se Se Mo Se Se Mo Se Se Mo Se Se Mo Se Se Mo Se Se Mo Se Se Mo Se Se Mo Se Se Mo Se Se Mo Se Se Mo Se Se Mo Se Se Mo Se Se Mo Se Se Mo Se Se Mo Se Se Mo Se Se Mo Se Se Mo Se Se Mo Se Se Mo Se Se Mo Se Se Mo Se Se Mo Se Se Mo Se Se Mo Se Se Mo Se Se Mo Se Se Mo Se Se Mo Se Se Mo Se Se Mo Se Se Mo Se Se Mo Se Se Mo Se Se Mo Se O O Ru Ru O O O O Ru Ru O O O O Ru Ru O O O O Ru Ru O O O O Ru Ru O O O O Ru Ru O O O O Ru Ru O O O O Ru Ru O O O O Ru Ru O O O O Ru Ru O O O O Ru Ru O O O O Ru Ru O O O O Ru Ru O O O O Ru Ru O O O O Ru Ru O O O O Ru Ru O O O O Ru Ru O O O O Ru Ru O O O O Ru Ru O O O O Ru Ru O O", "substrate_atoms": 120, "positions_from_the_learned_potential_A": [[-6.62, -1.91, 6.79], [-8.27, -0.96, 8.44], [-6.62, -1.91, 10.09], [-8.27, -0.96, 13.38], [-6.62, -1.91, 15.04], [-8.27, -0.96, 16.7], [-6.62, -1.91, 19.94], [-8.27, -0.96, 21.6], [-6.62, -1.91, 23.26], [-8.28, -0.95, 26.49], [-6.61, -1.91, 28.13], [-8.25, -0.95, 29.77], [-8.27, 0.96, 6.79], [-9.93, 1.91, 8.44], [-8.27, 0.95, 10.09], [-9.93, 1.91, 13.38], [-8.27, 0.96, 15.04], [-9.93, 1.91, 16.7], [-8.27, 0.96, 19.94], [-9.93, 1.91, 21.6], [-8.27, 0.96, 23.26], [-9.92, 1.93, 26.5], [-8.27, 0.96, 28.14], [-9.93, 1.89, 29.8], [-4.96, 6.69, 6.79], [-4.96, -0.96, 8.44], [-4.96, 6.69, 10.09], [-4.96, -0.96, 13.38], [-3.31, -1.91, 15.04], [-4.96, -0.96, 16.7], [-3.31, -1.91, 19.94], [-4.96, -0.96, 21.6], [-3.31, -1.91, 23.26], [-4.97, -0.94, 26.47], [-3.31, -1.9, 28.12], [-4.95, -0.96, 29.77], [-4.96, 0.96, 6.79], [-6.62, 1.91, 8.44], [-4.96, 0.95, 10.09], [-6.62, 1.91, 13.38], [-4.96, 0.96, 15.04], [-6.62, 1.91, 16.7], [-4.96, 0.96, 19.94], [-6.62, 1.91, 21.6], [-4.96, 0.96, 23.26], [-6.61, 1.92, 26.5], [-4.96, 0.96, 28.15], [-6.61, 1.9, 29.81], [-6.62, 3.82, 6.79], [-8.27, 4.78, 8.44], [-6.62, 3.82, 10.09], [-8.27, 4.78, 13.38], [-6.62, 3.82, 15.04], [-8.27, 4.78, 16.7], [-6.62, 3.82, 19.94], [-8.27, 4.78, 21.6], [-6.62, 3.82, 23.26], [-8.28, 4.76, 26.51], [-6.62, 3.82, 28.16], [-6.61, -3.81, 29.82], [-1.65, 0.96, 6.79], [-3.31, 1.91, 8.44], [-1.65, 0.95, 10.09], [-3.31, 1.91, 13.38], [-1.66, 0.96, 15.04], [-3.31, 1.91, 16.7], [-1.66, 0.96, 19.94], [-3.31, 1.91, 21.6], [-1.66, 0.96, 23.26], [-3.3, 1.92, 26.51], [-1.65, 0.96, 28.17], [-3.31, 1.92, 29.82], [-3.31, 3.82, 6.79], [-4.96, 4.78, 8.44], [-3.31, 3.82, 10.09], [-4.96, 4.78, 13.38], [-3.31, 3.82, 15.04], [-4.96, 4.78, 16.7], [-3.31, 3.82, 19.94], [-4.96, 4.78, 21.6], [-3.31, 3.82, 23.26], [-4.97, 4.77, 26.49], [-3.31, 3.83, 28.16], [-4.98, 4.8, 29.79], [-9.93, 3.82, 6.79], [-9.93, -3.82, 8.44], [-9.93, 3.82, 10.09], [-9.93, -3.82, 13.38], [-8.27, -4.78, 15.04], [-9.93, -3.82, 16.7], [-8.27, -4.78, 19.94], [-9.93, -3.82, 21.6], [-8.27, -4.78, 23.26], [-9.92, -3.82, 26.52], [-9.93, 3.82, 28.19], [-9.92, -3.81, 29.84], [-9.93, -1.91, 6.79], [-1.65, 4.78, 8.44], [-9.93, -1.91, 10.09], [-1.66, 4.78, 13.38], [-9.93, -1.91, 15.04], [-1.66, 4.78, 16.7], [-9.93, -1.91, 19.94], [-1.66, 4.78, 21.6], [-9.93, -1.91, 23.26], [-1.65, 4.78, 26.5], [-9.93, -1.91, 28.16], [-1.66, 4.8, 29.79], [-1.65, 6.69, 6.79], [-3.31, 7.64, 8.44], [-1.65, 6.69, 10.09], [-3.31, 7.64, 13.38], [-1.66, 6.69, 15.04], [-3.31, 7.64, 16.7], [-1.66, 6.69, 19.94], [-3.31, 7.64, 21.6], [-1.66, 6.69, 23.26], [-1.65, -0.93, 26.49], [-1.66, 6.7, 28.14], [-3.32, 7.63, 29.79], [-4.52, 1.26, 44.41], [-1.89, 1.95, 44.32], [-3.49, 2.54, 43.59], [-0.47, 0.96, 43.6], [-1.85, -0.22, 42.76], [-4.46, -0.96, 42.85], [-0.76, 1.7, 41.86], [-3.57, 1.8, 41.81], [-9.84, -2.53, 41.06], [-2.18, 0.65, 41.04], [-3.61, -0.36, 40.21], [-2.45, 8.13, 40.25], [-2.52, 1.52, 39.28], [-9.84, -3.37, 39.24], [-1.66, 2.99, 38.46], [-3.93, 0.48, 38.46], [-9.9, -5.57, 37.63], [-2.55, -0.67, 37.67], [-4.24, 1.32, 36.71], [-1.68, 2.15, 36.67], [-3.4, 2.79, 35.86], [-0.3, 1.03, 35.88], [-1.72, -0.02, 35.05], [-4.3, -0.83, 35.1], [-0.62, 1.88, 34.16], [-3.4, 1.93, 34.07], [-5.2, 2.72, 33.33], [-2.01, 0.73, 33.31], [-3.35, -0.28, 32.5], [-0.59, -0.25, 32.59], [-9.08, -3.75, 44.41], [-6.44, -3.07, 44.32], [-8.04, -2.48, 43.59], [-6.68, 4.54, 43.6], [-8.06, 3.36, 42.76], [-10.66, 2.62, 42.85], [-6.97, 5.29, 41.86], [-8.12, -3.22, 41.81], [-4.46, -1.81, 41.06], [-8.39, 4.24, 41.04], [-9.81, 3.22, 40.21], [-7.01, 3.12, 40.25], [-7.07, -3.5, 39.28], [-6.12, 5.95, 39.24], [-6.21, -2.03, 38.46], [-8.48, -4.54, 38.46], [-6.18, 3.75, 37.62], [-8.76, 2.92, 37.67], [-8.8, -3.7, 36.71], [-6.23, -2.86, 36.67], [-7.95, -2.23, 35.86], [-6.5, 4.62, 35.88], [-7.93, 3.58, 35.05], [-10.5, 2.75, 35.1], [-6.82, 5.49, 34.15], [-7.95, -3.07, 34.07], [-9.76, -2.31, 33.35], [-8.21, 4.33, 33.3], [-9.56, 3.34, 32.51], [-6.8, 3.34, 32.6], [-5.35, 5.56, 44.41], [-2.71, 6.25, 44.32], [-4.32, 6.84, 43.59], [-1.3, 5.26, 43.6], [-2.68, 4.08, 42.76], [-5.29, 3.34, 42.85], [-1.59, 6.0, 41.86], [-4.39, 6.1, 41.81], [-10.67, 1.77, 41.06], [-3.01, 4.95, 41.04], [-4.44, 3.94, 40.21], [-1.63, 3.83, 40.25], [-3.35, 5.82, 39.28], [-10.67, 0.93, 39.24], [-2.48, 7.29, 38.46], [-4.76, 4.78, 38.46], [-10.74, -1.26, 37.63], [-3.38, 3.63, 37.67], [-5.07, 5.62, 36.71], [-2.51, 6.46, 36.66], [-4.23, 7.09, 35.85], [-1.13, 5.34, 35.88], [-2.55, 4.29, 35.07], [-5.12, 3.47, 35.1], [-1.44, 6.2, 34.14], [-4.23, 6.24, 34.05], [-4.38, -1.57, 33.32], [-2.83, 5.03, 33.32], [-4.15, 3.99, 32.53], [-1.45, 3.97, 32.64], [-9.9, 0.55, 44.41], [-7.27, 1.23, 44.32], [-8.87, 1.82, 43.59], [-5.85, 0.24, 43.6], [-7.23, -0.94, 42.76], [-9.84, -1.68, 42.85], [-6.14, 0.99, 41.86], [-8.94, 1.08, 41.81], [-5.29, 2.49, 41.06], [-7.56, -0.06, 41.04], [-8.99, -1.07, 40.21], [-6.18, -1.18, 40.25], [-7.9, 0.8, 39.28], [-5.29, 1.65, 39.24], [-7.04, 2.27, 38.46], [-9.31, -0.24, 38.46], [-5.35, -0.55, 37.63], [-7.93, -1.38, 37.67], [-9.62, 0.61, 36.71], [-7.06, 1.44, 36.67], [-8.77, 2.08, 35.86], [-5.68, 0.32, 35.88], [-7.11, -0.72, 35.07], [-9.68, -1.56, 35.12], [-6.0, 1.19, 34.15], [-8.78, 1.25, 34.06], [-10.57, 2.02, 33.32], [-7.4, 0.03, 33.33], [-8.78, -0.97, 32.58], [-6.01, -0.98, 32.62]], "relaxed_positions_A": [[-6.62, -1.91, 6.79], [-8.27, -0.96, 8.44], [-6.62, -1.91, 10.09], [-8.27, -0.96, 13.38], [-6.62, -1.91, 15.04], [-8.27, -0.96, 16.7], [-6.62, -1.91, 19.94], [-8.27, -0.96, 21.6], [-6.62, -1.91, 23.26], [-8.28, -0.95, 26.49], [-6.61, -1.9, 28.13], [-8.25, -0.95, 29.78], [-8.27, 0.96, 6.79], [-9.93, 1.91, 8.44], [-8.27, 0.95, 10.09], [-9.93, 1.91, 13.38], [-8.27, 0.96, 15.04], [-9.93, 1.91, 16.7], [-8.27, 0.96, 19.94], [-9.93, 1.91, 21.6], [-8.27, 0.96, 23.26], [-9.92, 1.94, 26.5], [-8.27, 0.96, 28.15], [-9.93, 1.89, 29.82], [-4.96, 6.69, 6.79], [-4.96, -0.96, 8.44], [-4.96, 6.69, 10.09], [-4.96, -0.96, 13.38], [-3.31, -1.91, 15.04], [-4.96, -0.96, 16.7], [-3.31, -1.91, 19.94], [-4.96, -0.96, 21.6], [-3.31, -1.91, 23.26], [-4.96, -0.94, 26.47], [-3.31, -1.9, 28.12], [-4.95, -0.95, 29.78], [-4.96, 0.96, 6.79], [-6.62, 1.91, 8.44], [-4.96, 0.95, 10.09], [-6.62, 1.91, 13.38], [-4.96, 0.96, 15.04], [-6.62, 1.91, 16.7], [-4.96, 0.96, 19.94], [-6.62, 1.91, 21.6], [-4.96, 0.96, 23.26], [-6.61, 1.92, 26.5], [-4.95, 0.96, 28.15], [-6.61, 1.9, 29.81], [-6.62, 3.82, 6.79], [-8.27, 4.78, 8.44], [-6.62, 3.82, 10.09], [-8.27, 4.78, 13.38], [-6.62, 3.82, 15.04], [-8.27, 4.78, 16.7], [-6.62, 3.82, 19.94], [-8.27, 4.78, 21.6], [-6.62, 3.82, 23.26], [-8.28, 4.77, 26.51], [-6.62, 3.83, 28.17], [-6.61, -3.79, 29.83], [-1.65, 0.96, 6.79], [-3.31, 1.91, 8.44], [-1.65, 0.95, 10.09], [-3.31, 1.91, 13.38], [-1.66, 0.96, 15.04], [-3.31, 1.91, 16.7], [-1.66, 0.96, 19.94], [-3.31, 1.91, 21.6], [-1.66, 0.96, 23.26], [-3.29, 1.93, 26.51], [-1.65, 0.97, 28.18], [-3.31, 1.93, 29.83], [-3.31, 3.82, 6.79], [-4.96, 4.78, 8.44], [-3.31, 3.82, 10.09], [-4.96, 4.78, 13.38], [-3.31, 3.82, 15.04], [-4.96, 4.78, 16.7], [-3.31, 3.82, 19.94], [-4.96, 4.78, 21.6], [-3.31, 3.82, 23.26], [-4.97, 4.77, 26.49], [-3.31, 3.84, 28.16], [-4.98, 4.81, 29.8], [-9.93, 3.82, 6.79], [-9.93, -3.82, 8.44], [-9.93, 3.82, 10.09], [-9.93, -3.82, 13.38], [-8.27, -4.78, 15.04], [-9.93, -3.82, 16.7], [-8.27, -4.78, 19.94], [-9.93, -3.82, 21.6], [-8.27, -4.78, 23.26], [-9.92, -3.82, 26.53], [-9.93, 3.83, 28.19], [-9.93, -3.8, 29.85], [-9.93, -1.91, 6.79], [-1.65, 4.78, 8.44], [-9.93, -1.91, 10.09], [-1.66, 4.78, 13.38], [-9.93, -1.91, 15.04], [-1.66, 4.78, 16.7], [-9.93, -1.91, 19.94], [-1.66, 4.78, 21.6], [-9.93, -1.91, 23.26], [-1.65, 4.78, 26.5], [-9.93, -1.9, 28.16], [-1.66, 4.82, 29.8], [-1.65, 6.69, 6.79], [-3.31, 7.64, 8.44], [-1.65, 6.69, 10.09], [-3.31, 7.64, 13.38], [-1.66, 6.69, 15.04], [-3.31, 7.64, 16.7], [-1.66, 6.69, 19.94], [-3.31, 7.64, 21.6], [-1.66, 6.69, 23.26], [-1.65, -0.92, 26.49], [-1.66, 6.71, 28.14], [-3.32, 7.63, 29.8], [-4.52, 1.26, 44.42], [-1.88, 1.95, 44.32], [-3.49, 2.54, 43.6], [-0.47, 0.96, 43.6], [-1.85, -0.23, 42.77], [-4.46, -0.96, 42.86], [-0.76, 1.7, 41.86], [-3.56, 1.79, 41.82], [-9.84, -2.53, 41.07], [-2.18, 0.65, 41.04], [-3.61, -0.36, 40.21], [-2.45, 8.13, 40.25], [-2.52, 1.52, 39.29], [-9.84, -3.37, 39.25], [-1.65, 2.98, 38.46], [-3.93, 0.47, 38.46], [-9.91, -5.57, 37.64], [-2.55, -0.66, 37.68], [-4.24, 1.33, 36.72], [-1.68, 2.14, 36.67], [-3.4, 2.79, 35.86], [-0.3, 1.02, 35.89], [-1.71, -0.03, 35.05], [-4.29, -0.83, 35.11], [-0.63, 1.88, 34.17], [-3.41, 1.93, 34.08], [-5.22, 2.72, 33.34], [-2.04, 0.73, 33.32], [-3.38, -0.28, 32.52], [-0.62, -0.24, 32.61], [-9.07, -3.76, 44.42], [-6.44, -3.07, 44.32], [-8.04, -2.48, 43.6], [-6.67, 4.54, 43.6], [-8.06, 3.36, 42.77], [-10.66, 2.62, 42.86], [-6.97, 5.29, 41.86], [-8.11, -3.22, 41.82], [-4.46, -1.82, 41.07], [-8.38, 4.23, 41.04], [-9.81, 3.22, 40.21], [-7.0, 3.11, 40.25], [-7.07, -3.5, 39.29], [-6.12, 5.95, 39.25], [-6.21, -2.03, 38.46], [-8.48, -4.54, 38.46], [-6.18, 3.74, 37.63], [-8.76, 2.93, 37.68], [-8.8, -3.69, 36.72], [-6.23, -2.87, 36.67], [-7.95, -2.23, 35.87], [-6.5, 4.62, 35.88], [-7.92, 3.57, 35.04], [-10.5, 2.76, 35.11], [-6.84, 5.49, 34.15], [-7.96, -3.07, 34.07], [-9.78, -2.32, 33.35], [-8.23, 4.34, 33.3], [-9.58, 3.33, 32.54], [-6.81, 3.35, 32.6], [-5.35, 5.56, 44.42], [-2.71, 6.25, 44.32], [-4.31, 6.84, 43.6], [-1.3, 5.26, 43.6], [-2.68, 4.07, 42.77], [-5.28, 3.34, 42.86], [-1.59, 6.0, 41.86], [-4.39, 6.09, 41.82], [-10.67, 1.77, 41.07], [-3.01, 4.95, 41.04], [-4.43, 3.94, 40.21], [-1.62, 3.83, 40.25], [-3.34, 5.82, 39.29], [-10.67, 0.93, 39.25], [-2.48, 7.28, 38.46], [-4.76, 4.77, 38.46], [-10.74, -1.27, 37.63], [-3.38, 3.64, 37.68], [-5.07, 5.63, 36.72], [-2.5, 6.45, 36.67], [-4.23, 7.09, 35.86], [-1.12, 5.34, 35.88], [-2.53, 4.28, 35.07], [-5.12, 3.47, 35.11], [-1.45, 6.2, 34.14], [-4.24, 6.24, 34.06], [-4.41, -1.56, 33.33], [-2.85, 5.04, 33.32], [-4.17, 4.0, 32.56], [-1.47, 3.98, 32.64], [-9.9, 0.54, 44.42], [-7.26, 1.23, 44.32], [-8.87, 1.82, 43.6], [-5.85, 0.24, 43.6], [-7.23, -0.94, 42.77], [-9.83, -1.68, 42.86], [-6.14, 0.99, 41.86], [-8.94, 1.08, 41.82], [-5.29, 2.48, 41.07], [-7.56, -0.07, 41.04], [-8.98, -1.08, 40.21], [-6.18, -1.19, 40.25], [-7.89, 0.8, 39.29], [-5.29, 1.65, 39.25], [-7.03, 2.27, 38.46], [-9.31, -0.24, 38.46], [-5.36, -0.56, 37.63], [-7.93, -1.38, 37.68], [-9.62, 0.62, 36.71], [-7.05, 1.44, 36.67], [-8.78, 2.09, 35.86], [-5.68, 0.32, 35.89], [-7.1, -0.73, 35.07], [-9.67, -1.56, 35.12], [-6.01, 1.18, 34.16], [-8.8, 1.25, 34.08], [-10.6, 2.03, 33.32], [-7.43, 0.04, 33.34], [-8.79, -0.97, 32.61], [-6.04, -0.98, 32.63]], "largest_force_eV_per_A": 0.04}, "run_times": ["structure search with the learned potential PET-MAD and D3 (240 atoms): 578 s on 16 vCPUs (AMD EPYC).", "r²SCAN+rVV10 potentials and edges of a bulk crystal in our DFT code (6 atoms): 5 s on 16 vCPUs (AMD EPYC).", "HSE06 band edges of a bulk crystal in our DFT code (6 atoms): 9 s on 16 vCPUs (AMD EPYC).", "r²SCAN+rVV10 relaxation of a slab in our DFT code, 3 runs (120 to 240 atoms): 120 to 691 s each on 16 vCPUs (AMD EPYC, Intel Xeon).", "r²SCAN+rVV10 single point of a slab in our DFT code (240 atoms): 478 s on 60 vCPUs (AMD EPYC).", "r²SCAN+rVV10 single point of a slab in our DFT code, 2 runs (120 atoms): 105 to 213 s each on 16 vCPUs (AMD EPYC)."]}